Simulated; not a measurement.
{"reaction": "Sc(N(CH3)2)3 + O → Sc(CH3NCH2)(N(CH3)2)2 + OH", "what": "Abstraction in the gas: O takes H from C.", "about": "One reaction of two uncharged molecules in the gas. The first is a precursor for atomic layer or chemical vapour deposition, a fragment of one or the product of its earlier exchanges, and the other a co-reactant, etchant, by-product or radical that it may meet. Such reactions run where doses overlap, and are only analogues of those on a surface. The reaction was listed by rule, so the same pair may react faster in another way, and its molecules may never have been made. Each is taken as a monomer, though some, such as BH3 and many of Al's, dimerise. Formulas show which atoms are joined, and no multiple bonds.", "method": {"program": "PySCF 2.15.1, in Gaussian basis sets with density fitting. Elements beyond Kr have scalar-relativistic core potentials, and lighter ones no relativity.", "search": "The learned potential OrbMol-v2 searched each molecule's shapes, conformers and spins. It sought the path from random guesses with the bonds half made, and by drawing the free molecules together, and followed each saddle down on both sides. Isomers of one complex are taken to interconvert freely.", "structures": "The lowest few forms of each molecule and the lowest path's saddles were relaxed in ωB97X-D3(BJ), in def2-TZVP with def2-SVP on C and H. So were that path's intermediates, and the reactants' complex and the deepest one where the potential binds them by over 34 kJ/mol, in one whole spin. That functional also gave the harmonic vibrations (by finite differences), the dipoles, the Mayer bond orders and the Hirshfeld charges, whose free atoms are spherical, spin-restricted Hartree–Fock ones.", "energies": "Single points on those structures in def2-TZVPD, with no counterpoise correction. ωB97M-V is the main method, and each molecule has the spin that is lowest in it. Open shells are unrestricted, and so is a singlet saddle, pair's complex or molecule with a partly filled d shell, where ωB97X-D3(BJ) finds that lower. Those states were tested for stability only in that functional, from which the others start. The d⁰ molecules of Cr, Ru and Os were tested too, unless a doubt says otherwise, but are taken as open shells only where all four functionals prefer that by 8 kJ/mol or more, since exact exchange favours it. Other singlet molecules are restricted and untested. r²SCAN has no exact exchange, and usually puts barriers too low. Spin–orbit coupling is left out, but for the levels of free O, OH and halogen atoms, which are from separate first-order PBE0 runs in our DFT code.", "thermal_terms": "Ideal gases at 1 bar, of rigid rotors with unscaled harmonic vibrations, each in one conformer. The entropy of modes under about 100 cm⁻¹ is damped by Grimme's formula. All the methods share these terms.", "rates": "Transition-state theory from the free reactants over each saddle, with Eckart's tunnelling. That is in series with their meeting, as hard spheres 5 Å across, and with the products' parting, by detailed balance with such a meeting (or for a single product, with its falling apart at kT/h). They're forward rates, in the limit of high pressure, with any complex in a steady state. An error of 10 kJ/mol changes one eightfold at 300 °C. The shared entropies' error can be tenfold too, and isn't in the spread."}, "known_errors": ["Against measurements on small molecules, ωB97M-V missed three of our five marks. Its reaction enthalpies are off by 7 kJ/mol on average (8%) in 27 cases with no transition metal, which passed, and by 20 (24%) in 14 with one, which missed. Its 16 rates of abstraction are off threefold on average, which passed. Its 12 other rates are off twentyfold, and their changes between like cases by 106%, which missed. The worst are its only two of transition metals: Ti(NMe2)4 with NH3 is ten million times too slow, for no known reason, and Fe(CO)4 with H2, which changes spin, 20,000 times too fast. Its 20 activation energies are off by 7 kJ/mol (42%), which missed. In that order CCSD(T), which lacks that Ti case, is off by 6%, 16%, elevenfold, eightfold and 21%. Four more cases have no calculated rate. Nearly all the rates are of silanes and germanes, and none is of Mo, W, Ru, Rh or Ir, nor of an exchange between centres, a silylation, an addition to an oxo or a transfer of O.", "In 47 random cases with a rate, most of them small, a separate search from other random starts gave one over ten times higher in 1 (2%), by 300,000 times, and over ten times lower in 2.", "DFT refines only the potential's lowest saddle for a stage, unless that fails. "], "molecules": {"Sc(N(CH3)2)3": {"spin": "singlet", "reacting_bonds": ["C–H 1.11 Å, order 0.95"], "charges_e": ["Sc +0.68", "C -0.07"], "dipole_D": 0.02, "symmetry_number": 6}, "O": {"spin": "triplet", "dipole_D": 0.0, "symmetry_number": 1}, "Sc(CH3NCH2)(N(CH3)2)2": {"spin": "doublet", "charges_e": ["Sc +0.60"], "dipole_D": 0.98, "symmetry_number": 1}, "OH": {"spin": "doublet", "reacting_bonds": ["O–H 0.98 Å, order 0.99"], "charges_e": ["O -0.17"], "dipole_D": 1.75, "symmetry_number": 1}}, "reaction_enthalpy_at_298_K_kJ_mol": {"ωB97M-V": -90.3, "PW6B95-D3(BJ)": -94.8, "PBE0-D3(BJ)": -94.3, "r²SCAN-D4": -111.7, "range": "21.4 kJ/mol, 22% of their mean size", "signs": "agree"}, "of_which_zero_point_kJ_mol": -12.0, "reaction_entropy_at_298_K_J_mol_K": 36.7, "ωB97M-V_reaction_free_energy_at_1_bar_kJ_mol": {"100 °C": -104.0, "200 °C": -107.8, "300 °C": -111.7, "400 °C": -115.7}, "paths": [{"whole_spin": "triplet", "tries": 88, "path": "The lowest found. A lower one may exist.", "stages": [{"no_saddle_in_DFT": "On the potential the free reactants can fall together into the products' complex with no barrier. ωB97X-D3(BJ) single points at 19 places on that approach, from -1 to -361 kJ/mol over those molecules in their lowest spins, rise by 5 kJ/mol, so there may be a barrier of up to about that, but a search from their top found no saddle of this reaction."}], "lowest_complexes_found": [{"what": "the products' complex", "enthalpy_over_the_free_reactants_at_298_K_kJ_mol": {"ωB97M-V": -379.7, "PW6B95-D3(BJ)": -395.0, "PBE0-D3(BJ)": -390.1, "r²SCAN-D4": -428.5, "range": "48.8 kJ/mol, 12% of their mean size", "signs": "agree"}, "entropy_at_298_K_J_mol_K": -102.9, "parting": ["C–H 4.35 Å, order 0.00"], "forming": ["O–H 0.96 Å, order 0.96"], "other_bonds_between_the_two": ["Sc–O 1.90 Å, order 0.89"], "charge_on_the_first_reactants_atoms_e": 0.45, "spin_on_them": 2.0}, {"what": "the reactants' complex", "enthalpy_over_the_free_reactants_at_298_K_kJ_mol": {"ωB97M-V": -228.2, "PW6B95-D3(BJ)": -246.2, "PBE0-D3(BJ)": -245.5, "r²SCAN-D4": -281.6, "range": "53.4 kJ/mol, 21% of their mean size", "signs": "agree"}, "entropy_at_298_K_J_mol_K": -108.2, "parting": ["C–H 1.11 Å, order 0.94"], "forming": ["O–H 2.69 Å, order 0.00"], "other_bonds_between_the_two": ["Sc–O 1.99 Å, order 0.90"], "charge_on_the_first_reactants_atoms_e": 0.35, "spin_on_them": 1.07}]}], "rates": {"no_saddle": "The methods enter only by the reaction's free energy, so their agreement says nothing of the rate's error.", "°C": [100, 200, 300, 400], "log10_rate_constant_cm3_per_molecule_and_s": {"hard spheres": [-9.2, -9.2, -9.1, -9.1]}, "ωB97M-V_log10_chance_per_collision": [0.0, 0.0, 0.0, 0.0], "ωB97M-V_limited_at_300_°C_by": "the reactants' meeting, so this is only a ceiling, and the need to line up can make the real rate far lower"}, "doubts": ["Some of these results are doubtful; see the notes after them."], "notes_on_the_results": {"doubts": ["A stage of the triplet path has no saddle in DFT, and its rate takes that stage to be no bottleneck.", "At 100 °C and 1 bar a complex's free energy in ωB97M-V is 237 kJ/mol under both the free reactants' and the products'. So once collisions have cooled it the pair can be held there, and the products may come far more slowly than this rate, which counts only free reactants."]}, "run_times": ["search over shapes, conformers and spins, with the learned potential OrbMol-v2, 2 runs (27 to 28 atoms): 89 to 118 s each on 16 vCPUs (AMD EPYC).", "ωB97X-D3(BJ) relaxations and vibrations, and single points in four functionals, in PySCF, 2 runs (27 to 28 atoms): 1,574 to 2,967 s each on 16 vCPUs (AMD EPYC).", "ωB97X-D3(BJ) relaxations and vibrations, and single points in four functionals, in PySCF, 2 runs (1 to 2 atoms): 5 to 7 s each on 4 vCPUs (AMD EPYC).", "search over shapes, conformers and spins, with the learned potential OrbMol-v2 (2 atoms): 9 s on 4 vCPUs (Intel Xeon).", "search for a reaction's path, with the learned potential OrbMol-v2 (29 atoms): 1,406 s on 16 vCPUs (AMD EPYC).", "ωB97X-D3(BJ) single points along a path, and a saddle search from its top, in PySCF (29 atoms): 9,044 s on 16 vCPUs (AMD EPYC).", "ωB97X-D3(BJ) relaxation of a complex, its vibrations, and single points in four functionals, in PySCF, 2 runs (29 atoms): 4,288 to 6,909 s each on 16 vCPUs (AMD EPYC)."]}